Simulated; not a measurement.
{"series": "Wet etching by HF with HCl, with 3 further water molecules: Si(OH)₃ bound to N", "what_changes": "the group that leaves", "about": "These values are gathered from the members' own records, and the series may have further members that aren't given here. A pair of members is compared in the methods that have both. The methods disagree on it if two put it in opposite orders, each by more than any stated margin, and it's otherwise too close to tell if one is within that margin. Signs are counted likewise. A percentage is null where the mean size is within the margin. Agreement between methods doesn't show that they're right.", "quantities": [{"quantity": "the free-energy barrier at 25 °C, in kJ/mol, as the largest rise from the separate reactants, their complex or an intermediate", "methods_and_checks": ["Each cluster is a free molecule, whose name gives the bond that breaks after a dash, or as atoms 1 and 2 of its SMILES, and one step's rate isn't a film's etch rate. The functionals' values are def2-TZVPD single points by PySCF 2.15.1, in SMD water unless another continuum is named, on B3LYP-D4's structures, which a learned potential proposed, and with B3LYP-D4's vibrations. Any CCSD(T) is Psi4 1.11's DLPNO, with MP2's correction to the basis limit and ωB97M-V's solvation. The separate reactants are the cluster alone, and the etchant with its waters, each at 1 mol/L but for water, which is pure. Every method's barrier is along the path whose top is the lowest found by ωB97M-V, though it may start from a minimum beside that path, and every method's highest free energy is on that same path, which needn't be the lowest by the other methods. These calculations missed their check against measurements. ωB97M-V's barriers are 13 kJ/mol (17%) off on average for molecules in water, and order 49 of 53 clearly different pairs rightly, but its differences are about as far off as the measured ones are large. Against films' etch rates it's 27 kJ/mol (30%) off for Si, Ge and their compounds, and 44 (54%) too low for metals' oxides. It orders only 24 of 35 clear pairs of films rightly, and wrongly makes nitride faster than silica in dilute HF, and Ge slower than Si in H₂O₂.", "The etchant's parts start together, and the cost of bringing them together from a dilute bath is left out."], "members": [{"member": "Si(OH)₃–NH₂", "note": "Associative. Its zero leaves out the coming together of Cl⁻, H₃O⁺ and HF from a dilute bath, whose free energy is +45 kJ/mol by ωB97M-V at 1 mol/L, from three waters round each.", "ωB97M-V": 18.6, "PBE0-D3(BJ)": 20.1, "r²SCAN-D4": 17.7, "LC-ωPBE-D3(BJ)": 24.7, "CCSD(T)": 20.3, "ωB97M-V in C-PCM": 19.8}, {"member": "Si(OH)₃–NHSiH₃", "note": "Associative. Its zero leaves out the coming together of Cl⁻, H₃O⁺ and HF from a dilute bath, whose free energy is +45 kJ/mol by ωB97M-V at 1 mol/L, from three waters round each.", "ωB97M-V": 21.1, "PBE0-D3(BJ)": 27.1, "r²SCAN-D4": 21.7, "LC-ωPBE-D3(BJ)": 26.5, "ωB97M-V in C-PCM": 20.2}, {"member": "Si(OH)₃–N(SiH₃)₂", "note": "Associative. Its zero leaves out the coming together of Cl⁻, H₃O⁺ and HF from a dilute bath, whose free energy is +45 kJ/mol by ωB97M-V at 1 mol/L, from three waters round each.", "ωB97M-V": 50.0, "PBE0-D3(BJ)": 56.9, "r²SCAN-D4": 53.5, "LC-ωPBE-D3(BJ)": 56.1, "ωB97M-V in C-PCM": 46.3}, {"member": "Si(OH)₃–NHSi(OH)₃", "note": "Associative. Its zero leaves out the coming together of Cl⁻, H₃O⁺ and HF from a dilute bath, whose free energy is +45 kJ/mol by ωB97M-V at 1 mol/L, from three waters round each.", "ωB97M-V": 14.8, "PBE0-D3(BJ)": 16.6, "r²SCAN-D4": 10.0, "LC-ωPBE-D3(BJ)": 18.7, "ωB97M-V in C-PCM": 6.8}], "agreement": {"margin": 4.0, "all methods": {"on_each_member's_sign": {"agree": 4, "disagree": 0}, "on_each_pair's_order": {"agree": 4, "disagree": 0, "too_close_to_tell": 2}}, "PBE0-D3(BJ) against ωB97M-V": {"on_each_member's_sign": {"agree": 4, "disagree": 0}, "on_each_pair's_order": {"agree": 4, "disagree": 0, "too_close_to_tell": 2}, "mean_difference": 4.05, "mean_absolute_difference_as_percent_of_the_mean_size": 15.5, "mean_absolute_difference_in_changes_between_members_as_percent_of_their_mean_size": 18.9}, "r²SCAN-D4 against ωB97M-V": {"on_each_member's_sign": {"agree": 4, "disagree": 0}, "on_each_pair's_order": {"agree": 4, "disagree": 0, "too_close_to_tell": 2}, "mean_difference": -0.4, "mean_absolute_difference_as_percent_of_the_mean_size": 9.4, "mean_absolute_difference_in_changes_between_members_as_percent_of_their_mean_size": 24.4}, "LC-ωPBE-D3(BJ) against ωB97M-V": {"on_each_member's_sign": {"agree": 4, "disagree": 0}, "on_each_pair's_order": {"agree": 4, "disagree": 0, "too_close_to_tell": 2}, "mean_difference": 5.37, "mean_absolute_difference_as_percent_of_the_mean_size": 20.6, "mean_absolute_difference_in_changes_between_members_as_percent_of_their_mean_size": 6.8}, "ωB97M-V in C-PCM against ωB97M-V": {"on_each_member's_sign": {"agree": 4, "disagree": 0}, "on_each_pair's_order": {"agree": 4, "disagree": 0, "too_close_to_tell": 2}, "mean_difference": -2.85, "mean_absolute_difference_as_percent_of_the_mean_size": 13.2, "mean_absolute_difference_in_changes_between_members_as_percent_of_their_mean_size": 28.1}}}, {"quantity": "the path's highest free energy above the separate reactants at 25 °C, in kJ/mol", "methods_and_checks": ["Each cluster is a free molecule, whose name gives the bond that breaks after a dash, or as atoms 1 and 2 of its SMILES, and one step's rate isn't a film's etch rate. The functionals' values are def2-TZVPD single points by PySCF 2.15.1, in SMD water unless another continuum is named, on B3LYP-D4's structures, which a learned potential proposed, and with B3LYP-D4's vibrations. Any CCSD(T) is Psi4 1.11's DLPNO, with MP2's correction to the basis limit and ωB97M-V's solvation. The separate reactants are the cluster alone, and the etchant with its waters, each at 1 mol/L but for water, which is pure. Every method's barrier is along the path whose top is the lowest found by ωB97M-V, though it may start from a minimum beside that path, and every method's highest free energy is on that same path, which needn't be the lowest by the other methods. These calculations missed their check against measurements. ωB97M-V's barriers are 13 kJ/mol (17%) off on average for molecules in water, and order 49 of 53 clearly different pairs rightly, but its differences are about as far off as the measured ones are large. Against films' etch rates it's 27 kJ/mol (30%) off for Si, Ge and their compounds, and 44 (54%) too low for metals' oxides. It orders only 24 of 35 clear pairs of films rightly, and wrongly makes nitride faster than silica in dilute HF, and Ge slower than Si in H₂O₂.", "The etchant's parts start together, and the cost of bringing them together from a dilute bath is left out."], "members": [{"member": "Si(OH)₃–NH₂", "ωB97M-V": -15.6, "PBE0-D3(BJ)": -11.3, "r²SCAN-D4": -18.3, "LC-ωPBE-D3(BJ)": -10.1, "CCSD(T)": -13.2, "ωB97M-V in C-PCM": -21.0}, {"member": "Si(OH)₃–NHSiH₃", "ωB97M-V": 21.1, "PBE0-D3(BJ)": 26.4, "r²SCAN-D4": 21.7, "LC-ωPBE-D3(BJ)": 26.5, "ωB97M-V in C-PCM": 16.9}, {"member": "Si(OH)₃–N(SiH₃)₂", "ωB97M-V": 50.0, "PBE0-D3(BJ)": 56.9, "r²SCAN-D4": 53.5, "LC-ωPBE-D3(BJ)": 56.1, "ωB97M-V in C-PCM": 46.3}, {"member": "Si(OH)₃–NHSi(OH)₃", "ωB97M-V": 10.6, "PBE0-D3(BJ)": 16.6, "r²SCAN-D4": 8.9, "LC-ωPBE-D3(BJ)": 17.8, "ωB97M-V in C-PCM": 4.7}], "agreement": {"margin": 4.0, "all methods": {"on_each_member's_sign": {"agree": 4, "disagree": 0}, "on_each_pair's_order": {"agree": 6, "disagree": 0}}, "PBE0-D3(BJ) against ωB97M-V": {"on_each_member's_sign": {"agree": 4, "disagree": 0}, "on_each_pair's_order": {"agree": 6, "disagree": 0}, "mean_difference": 5.62, "mean_absolute_difference_as_percent_of_the_mean_size": 23.1, "mean_absolute_difference_in_changes_between_members_as_percent_of_their_mean_size": 4.1}, "r²SCAN-D4 against ωB97M-V": {"on_each_member's_sign": {"agree": 4, "disagree": 0}, "on_each_pair's_order": {"agree": 6, "disagree": 0}, "mean_difference": -0.075, "mean_absolute_difference_as_percent_of_the_mean_size": 8.7, "mean_absolute_difference_in_changes_between_members_as_percent_of_their_mean_size": 10.1}, "LC-ωPBE-D3(BJ) against ωB97M-V": {"on_each_member's_sign": {"agree": 4, "disagree": 0}, "on_each_pair's_order": {"agree": 6, "disagree": 0}, "mean_difference": 6.05, "mean_absolute_difference_as_percent_of_the_mean_size": 24.9, "mean_absolute_difference_in_changes_between_members_as_percent_of_their_mean_size": 2.9}, "ωB97M-V in C-PCM against ωB97M-V": {"on_each_member's_sign": {"agree": 4, "disagree": 0}, "on_each_pair's_order": {"agree": 6, "disagree": 0}, "mean_difference": -4.8, "mean_absolute_difference_as_percent_of_the_mean_size": 19.7, "mean_absolute_difference_in_changes_between_members_as_percent_of_their_mean_size": 3.8}}}]}